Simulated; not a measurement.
{"formula": "CaPt2Zn3", "space_group": "P6/mmm", "property": "plasma frequency and Fermi velocity", "method": {"name": "r²SCAN", "program": "The DFT code and BoltzTraP2 26.3.1", "known_error": "In our tests on 28 metals, its plasma frequencies missed the measured ones by 13% in the median and were mostly too high, most of all in the magnets Fe and FeSn, at 1.7 and 2.6 times the measured."}, "notes": ["BoltzTraP2 interpolated the bands from 2480 irreducible k-points. The sums over the Fermi surface are at 300 K, without spin–orbit coupling. The plasma frequency is Drude's, unscreened. All electrons are taken to have one mean free path λ, which isn't calculated. Correlations that make electrons heavier are left out."], "values": {"plasma_frequency_eV": 4.63, "rms_fermi_velocity_1e5_m_per_s": 6.38, "resistivity_times_mean_free_path_1e-16_ohm_m2": 16.3, "lowest_plasma_frequency_eV": 3.52, "highest_plasma_frequency_eV": 6.3, "resistivity_times_mean_free_path_along_best_axis_1e-16_ohm_m2": 10.5, "resistivity_times_mean_free_path_along_worst_axis_1e-16_ohm_m2": 22.6}, "structure": {"cell": {"a": 9.327, "c": 4.2}, "sites": [["Ca", "1a", 0, 0, 0], ["Ca", "2d", "1/3", "2/3", 0.5], ["Pt", "6l", 0.1866, 0.3732, 0], ["Zn", "3f", 0.5, 0, 0], ["Zn", "6k", 0.2874, 0, 0.5]], "relaxed_in": "r²SCAN", "starting_structure": "a guess, made by putting other elements into another crystal's structure, and relaxing or resizing it with learned potentials"}, "ground_state": {"method": "r²SCAN", "program": "dft", "energy_above_hull_meV_per_atom": 0, "magnetic_order": "none"}, "notes_on_the_results": {"notes": ["The plasma frequency is 3.52 eV in the ab plane and 6.30 along c, with a root mean square of 4.63. On their own k-mesh, these sums have 0.35 states per eV and atom at the Fermi level.", "The resistivity times λ is 22.6 × 10⁻¹⁶ Ω m² in the ab plane and 10.5 along c, with a harmonic mean of 16.3."]}, "run_times": {"this_property": ["r²SCAN single point with band energies, 14 runs (18 atoms, 250 k-points): from 14 s (bands at 30 k-points) to 60 s (bands at 827 k-points) on 16 vCPUs, summing to 8.7 min.", "BoltzTraP2, band interpolation and Boltzmann transport, 6 runs (18 atoms): from 4 s (8 bands, 30 irreducible k-points) to 63 s (9 bands, 2,480 irreducible k-points) on 4 vCPUs (AMD EPYC), summing to 1.7 min.", "Together these used 2.4 vCPU-hours."]}}